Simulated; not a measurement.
{"title": "Ordered monolayers of R–COOH (R = 1H,1H,2H,2H-perfluorohexyl) on bare Ir(111)", "method": "Plane-wave PAW DFT in VASP 6.6.1, at 0 K with no vibrations. rev-vdW-DF2 relaxed the structures, and r²SCAN+rVV10, optB88-vdW and BEEF-vdW are single points on those. The three vdW-DFs use VASP's recommended PAW datasets at 500 eV, and r²SCAN+rVV10 harder ones at 600 eV. The single points have real-space projectors, a dipole correction and on a metal a finer mesh of k-points than the relaxations. Smearing is Gaussian, of 0.15 eV on a metal and otherwise 0.03, and energies are extrapolated to none. At each density, rigid molecules with extended chains were packed from random starts, the learned potential PET-MAD-S with D3 relaxed and varied the best of those, and DFT relaxed the lowest few. The free molecule is the lowest of up to four conformers, with its chain extended.", "known_errors": "This kind of calculation missed our marks against measured monolayers, each of which was compared at its measured density, or else at the one with the lowest energy per molecule. For 33 layers the change of work function was off by 0.5 to 0.6 eV (69 to 87%, by the functional), mostly too negative, which is about as poor as guessing one value. Only 8 of those were measured from a clean face, and there rev-vdW-DF2 was off by 0.4 eV (56%). The tilts of 22 were off by 23° (109%), mostly too large. The thicknesses of 13 were off by 18%, and the densities of 18 by 19%, both mostly too small. The energies are unchecked. A second, harder search of 55 random layers found a packing over 0.1 eV lower for 3 of them, by up to 0.3 eV (16%). It moved their changes of work function, which depend strongly on the packing, by about 0.14 eV (12%) on average, and by up to 1.6 eV. Finer k-points moved 16 layers' energies by at most 0.02 eV (0.3% on average). The layer is a perfect crystal with at most three molecules in its cell, on a flat face. So small a cell can space the heads unevenly, which overstates a layer's crowding. A real layer has disordered chains, domains and pinholes, and may rebuild the face, as thiolates do on Cu, Ag and Au by binding adatoms. The search started from the stated form of the head, with acidic protons free to move, so another form may be lower. No barrier to forming the layer, or to its falling apart, was calculated. The energies leave out the entropy that a gas loses on binding, and any solvent, so they don't by themselves say which density forms. ", "face": {"name": "bare Ir(111)", "made": "The slab was cut from the bulk crystal, with 4 atomic layers. The lowest 2 are held at the bulk's places. It keeps the lattice constants of r²SCAN+rVV10, and was relaxed again in each layer's own cell."}, "molecule": {"formula": "C₇H₅F₉O₂", "smiles": "OC(=O)CCC(F)(F)C(F)(F)C(F)(F)C(F)(F)F", "R": "1H,1H,2H,2H-perfluorohexyl"}, "equation": "R–COOH → RCOO* + ½ H₂", "notation": "* marks what is on the face, and a negative energy is downhill from the clean face and the gas. A tilt is from the face's normal, and the thickness runs from the clean face's highest atom to each molecule's highest, both other than H, and is averaged over the cell's molecules. The change of work function is that of the vacuum level over the face, against that under the slab.", "layers": [{"molecules_per_nm²": 3.14, "area_per_molecule_Å²": 31.8, "molecules_in_the_cell": 2, "k_points": "5×6", "energy_of_the_equation_per_molecule_eV": {"r²SCAN+rVV10": -1.47, "optB88-vdW": -1.47}, "energy_per_area_in_rev-vdW-DF2_eV_per_nm²": -3.7, "change_of_work_function_eV": {"rev-vdW-DF2": 0.05, "r²SCAN+rVV10": 0.07, "optB88-vdW": 0.11, "BEEF-vdW": 0.21}, "work_function_of_the_clean_slab_eV": {"rev-vdW-DF2": 5.79, "r²SCAN+rVV10": 5.65, "optB88-vdW": 5.77, "BEEF-vdW": 5.72}, "tilt_of_each_tail_degrees": [53, 37], "thickness_Å": 9.7, "gauche_bonds_within_the_cell's_tails": 0, "each_molecule's_bonds_to_the_face_Å": ["O–Ir 2.10, O–Ir 2.10", "O–Ir 2.10, O–Ir 2.11"], "packings_relaxed_with_the_potential": 80, "DFT's_other_packings_above_it_eV_per_molecule": [0.01, 0.04]}, {"molecules_per_nm²": 2.62, "area_per_molecule_Å²": 38.2, "molecules_in_the_cell": 1, "k_points": "6×8", "energy_of_the_equation_per_molecule_eV": {"r²SCAN+rVV10": -1.42, "optB88-vdW": -1.45}, "energy_per_area_in_rev-vdW-DF2_eV_per_nm²": -3.0, "change_of_work_function_eV": {"rev-vdW-DF2": -1.22, "r²SCAN+rVV10": -1.2, "optB88-vdW": -1.18, "BEEF-vdW": -1.09}, "work_function_of_the_clean_slab_eV": {"rev-vdW-DF2": 5.79, "r²SCAN+rVV10": 5.65, "optB88-vdW": 5.77, "BEEF-vdW": 5.72}, "tilt_of_each_tail_degrees": [60], "thickness_Å": 8.5, "gauche_bonds_within_the_cell's_tails": 1, "each_molecule's_bonds_to_the_face_Å": ["O–Ir 2.10, O–Ir 2.11"], "packings_relaxed_with_the_potential": 67, "DFT's_other_packings_above_it_eV_per_molecule": [0.01, 0.02]}, {"molecules_per_nm²": 2.24, "area_per_molecule_Å²": 44.6, "molecules_in_the_cell": 1, "k_points": "7×7", "energy_of_the_equation_per_molecule_eV": {"r²SCAN+rVV10": -1.39, "optB88-vdW": -1.38}, "energy_per_area_in_rev-vdW-DF2_eV_per_nm²": -2.5, "change_of_work_function_eV": {"rev-vdW-DF2": -1.09, "r²SCAN+rVV10": -1.08, "optB88-vdW": -1.06, "BEEF-vdW": -0.96}, "work_function_of_the_clean_slab_eV": {"rev-vdW-DF2": 5.79, "r²SCAN+rVV10": 5.64, "optB88-vdW": 5.78, "BEEF-vdW": 5.72}, "tilt_of_each_tail_degrees": [65], "thickness_Å": 8.4, "gauche_bonds_within_the_cell's_tails": 0, "each_molecule's_bonds_to_the_face_Å": ["O–Ir 2.10, O–Ir 2.11"], "packings_relaxed_with_the_potential": 62, "DFT's_other_packings_above_it_eV_per_molecule": [0.07, 0.13]}], "between_the_densities": {"molecules_per_nm²_with_the_lowest_energy_per_molecule": {"rev-vdW-DF2": 3.14, "r²SCAN+rVV10": 3.14, "optB88-vdW": 3.14, "BEEF-vdW": 3.14}, "one_density_is_within_0.05_eV_of_the_lowest_in_every_method": true, "energy_of_each_added_molecule_eV": {"from 2.24 to 2.62 per nm²": {"rev-vdW-DF2": -1.3, "r²SCAN+rVV10": -1.6, "optB88-vdW": -1.9, "BEEF-vdW": -1.1}, "from 2.62 to 3.14 per nm²": {"rev-vdW-DF2": -1.3, "r²SCAN+rVV10": -1.7, "optB88-vdW": -1.6, "BEEF-vdW": -1.0}}, "note": "An added molecule's energy is a small difference between two layers, which magnifies their errors several times."}, "structure_of_one_layer": {"molecules_per_nm²": 3.14, "cell_Å": [[-8.133, -4.695, 0.0], [1.355, -7.043, 0.0], [0.0, 0.0, 36.0]], "atoms_Å": ["Ir 0.00 -3.13 1.00 held", "Ir -6.78 -8.61 3.21 held", "Ir -5.44 -9.40 5.44", "Ir -5.43 -3.14 7.61", "Ir -1.36 -0.78 1.00 held", "Ir 0.00 -1.57 3.21 held", "Ir -6.78 -7.05 5.40", "Ir -5.41 -7.82 7.62", "Ir -6.78 -5.48 1.00 held", "Ir -5.42 -6.26 3.21 held", "Ir -4.06 -7.05 5.40", "Ir -2.75 -7.83 7.61", "Ir -6.78 -10.17 1.00 held", "Ir -6.78 -3.91 3.21 held", "Ir -5.42 -4.69 5.40", "Ir -4.11 -5.50 7.59", "Ir -4.07 -5.48 1.00 held", "Ir -2.71 -6.26 3.21 held", "Ir -1.35 -7.04 5.47", "Ir -1.35 -0.78 7.67", "Ir -5.42 -3.13 1.00 held", "Ir -4.07 -3.91 3.21 held", "Ir -2.71 -4.70 5.43", "Ir -1.38 -5.46 7.66", "Ir -5.42 -7.83 1.00 held", "Ir -4.07 -8.61 3.21 held", "Ir -2.70 -9.40 5.43", "Ir -2.73 -3.12 7.66", "Ir -2.71 -3.13 1.00 held", "Ir -1.36 -3.91 3.21 held", "Ir -0.00 -4.71 5.45", "Ir -6.76 -10.18 7.68", "Ir -2.71 -7.83 1.00 held", "Ir -2.71 -1.57 3.21 held", "Ir -1.36 -2.34 5.46", "Ir 0.04 -3.11 7.60", "Ir -1.36 -5.48 1.00 held", "Ir 0.00 -6.26 3.21 held", "Ir 1.35 -7.05 5.44", "Ir -6.74 -5.50 7.60", "O -2.75 -3.34 9.75", "C -2.28 -4.39 10.31", "O -1.58 -5.30 9.74", "C -2.63 -4.64 11.75", "C -3.45 -5.94 11.86", "C -3.67 -6.27 13.32", "F -4.38 -5.27 13.93", "F -2.45 -6.37 13.96", "C -4.43 -7.61 13.55", "F -3.71 -8.62 12.95", "F -5.64 -7.52 12.91", "C -4.67 -8.00 15.05", "F -5.46 -7.04 15.63", "F -3.48 -8.05 15.71", "C -5.37 -9.37 15.27", "F -5.63 -9.53 16.58", "F -4.58 -10.38 14.85", "F -6.54 -9.42 14.58", "H -1.70 -4.74 12.33", "H -3.19 -3.78 12.14", "H -2.91 -6.77 11.37", "H -4.43 -5.84 11.36", "O -0.04 1.34 9.77", "C -0.58 0.33 10.34", "O -1.19 -0.64 9.77", "C -0.44 0.27 11.85", "C -1.08 -0.98 12.47", "C -0.79 -1.07 13.95", "F -1.29 0.03 14.62", "F 0.57 -1.09 14.17", "C -1.39 -2.35 14.61", "F -0.74 -3.43 14.07", "F -2.72 -2.42 14.25", "C -1.31 -2.45 16.17", "F -2.11 -1.49 16.71", "F -0.03 -2.24 16.56", "C -1.77 -3.82 16.76", "F -1.73 -3.74 18.11", "F -0.95 -4.82 16.37", "F -3.03 -4.12 16.38", "H 0.63 0.32 12.08", "H -0.88 1.19 12.27", "H -0.68 -1.88 11.99", "H -2.17 -0.98 12.32"]}, "run_times": ["rev-vdW-DF2 relaxation of a molecule in VASP, with the learned potential PET-MAD-S choosing the steps, 2 runs (23 atoms): 776 to 960 s each on 32 vCPUs (AMD EPYC).", "single points of a molecule in VASP, in rev-vdW-DF2, optB88-vdW, BEEF-vdW (23 atoms): 309 s on 32 vCPUs (AMD EPYC).", "single points of a molecule in VASP, in r²SCAN+rVV10 (23 atoms): 320 s on 32 vCPUs (AMD EPYC).", "rev-vdW-DF2 relaxation of a molecule in VASP, with the learned potential PET-MAD-S choosing the steps (2 atoms): 160 s on 8 vCPUs (AMD EPYC).", "single points of a molecule in VASP, in rev-vdW-DF2, optB88-vdW, BEEF-vdW (2 atoms): 206 s on 8 vCPUs (AMD EPYC).", "single points of a molecule in VASP, in r²SCAN+rVV10 (2 atoms): 183 s on 8 vCPUs (AMD EPYC).", "search over packings with the learned potential PET-MAD-S and D3 (84 atoms): 562 s on 32 vCPUs (AMD EPYC).", "rev-vdW-DF2 relaxation in VASP, with the learned potential PET-MAD-S choosing the steps, 3 runs (84 atoms): 3,106 to 5,196 s each on 32 vCPUs (AMD EPYC, Intel Xeon).", "rev-vdW-DF2 relaxation in VASP, with the learned potential PET-MAD-S choosing the steps, 13 runs (24 to 50 atoms): 558 to 3,556 s each on 16 vCPUs (AMD EPYC, Intel Xeon).", "single points in VASP, in rev-vdW-DF2, optB88-vdW, BEEF-vdW, 2 runs (84 atoms): 5,076 to 6,708 s each on 32 vCPUs (AMD EPYC).", "single points in VASP, in rev-vdW-DF2, optB88-vdW, BEEF-vdW, 6 runs (24 to 50 atoms): 1,918 to 4,821 s each on 16 vCPUs (AMD EPYC).", "single points in VASP, in r²SCAN+rVV10, 6 runs (24 to 84 atoms): 3,599 to 13,101 s each on 32 vCPUs (AMD EPYC, Intel Xeon).", "single points in VASP, in rev-vdW-DF2, with spin (84 atoms): 2,852 s on 32 vCPUs (AMD EPYC).", "search over packings with the learned potential PET-MAD-S and D3, 2 runs (46 to 50 atoms): 198 to 307 s each on 16 vCPUs (AMD EPYC, Intel Xeon).", "single points in VASP, in rev-vdW-DF2, with spin, 2 runs (46 to 50 atoms): 919 to 1,923 s each on 16 vCPUs (AMD EPYC)."]}